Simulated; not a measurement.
{"material": "P-4m2 InGaSb₂(100) [zincblende (110)] on R-3 CaPdF₆(01-12)", "family": "junctions of semiconductors and insulators", "design": {"substrate": "CaPdF6", "film": "InGaSb2", "fit": 1}, "method": "One abrupt interface between two stoichiometric slabs in vacuum, at 0 K, with the film strained to the substrate. Indices are on the axes of each space group's standard setting. Each crystal was relaxed beforehand in r²SCAN+rVV10 in VASP. The learned potential PET-MAD ranked its faces and endings, and with D3 chose the arrangement, and but for magnetic metals and some other magnets set the film's thinning and inner displacements and each slab's far face, which DFT holds as they are. r²SCAN+rVV10 in our DFT code (PAW, 480 eV, dipole correction) relaxed up to 6 Å on each side of the interface, and the same atoms of each slab alone, for up to three pairs of endings. The values are those of the pair with the highest work of separation less the cost of its two cuts, which is the potential's less what the bare slabs gain in DFT. Band edges are those of the unstrained bulk crystals in HSE06, plus any spin–orbit shift from r²SCAN in VASP, lined up by the atoms' potentials in each slab's middle, and followed to the interface along any field there.", "check_against_measurements": {"summary": "The valence offsets were compared with published measurements on 103 pairs, whatever face was measured, and the conduction offsets on 40, many of them derived from measured gaps. They were 0.91 and 0.93 eV off (root mean square). Half of the valence offsets were within 0.38 eV, but 19 missed by over 1 eV, and the worst by 3.9 eV. Sorted afterwards, those with a face that is said to be made neutral by a partly filled plane, or with a warning of a field, did no better than predicting no change, and those with a gap of over 6 eV were about 1.2 eV off. The work and the dipole are unchecked. About a fifth of the library was added after this comparison: most of its magnets, ordered alloys and semimetals, every crystal of over 24 atoms, and those with Pr, Nd or a noble gas.", "properties": {"valence offset": {"bar": "missed, with a mean error in a change of 0.92 eV, against a bar of 0.35 and 1.76 for predicting no change", "least_change_taken_as_resolved": "0.95 eV"}, "conduction offset": {"bar": "missed, with a mean error in a change of 0.70 eV, against a bar of 0.35 and 1.42 for predicting no change", "least_change_taken_as_resolved": "0.95 eV"}}}, "known_limit": "Our DFT code often warns that a k-mesh, which is shifted off Γ, lacks the crystal's symmetry. For 107 bulk crystals with that warning, the HSE06 gaps were within 0.1 eV of VASP's. Its effect on the slabs is untested.", "warnings": ["Under this face, InGaSb₂'s ordered cell has planes with unlike shares of In and Ga, where a random alloy's are alike. So its bare levels and the values belong to this ordering and ending, and needn't be the alloy's.", "InGaSb₂ is a small ordered cell, which stands for a crystal whose mixed atoms are usually disordered. Its gap and band edges may differ from a random one's by a few tenths of an eV.", "Nothing tests how far the two crystals would react in time, or whether this interface could be grown. Other faces, endings or oxygen contents can give very different values."], "caution": "Some of these results are doubtful; see the notes after them.", "substrate": {"formula": "CaPdF6", "space_group": "R-3", "lattice_lengths_A": [5.058, 5.058, 14.7], "face": "(01-12)", "cells_in_the_ending": 1, "outer_planes_before_relaxing": "F, F₂ at 1.0 Å, CaPd at 1.7 Å, F₂ at 2.3 Å", "on_the_relaxed_bare_face": "each element's outermost atom lies at a depth of 0.0 Å for F, 1.6 Å for Pd and 1.7 Å for Ca", "hse06_gap_eV": 4.43, "r2scan_rvv10_gap_without_spin_orbit_coupling_eV": 2.65, "spin_orbit_coupling_included": true, "bare_ionisation_energy_eV": 10.47, "bare_electron_affinity_eV": 6.03}, "film": {"formula": "InGaSb2", "space_group": "P-4m2", "lattice_lengths_A": [4.445, 4.445, 6.388], "face": "(100)", "cells_in_the_ending": 1, "outer_planes_before_relaxing": "InSb, GaSb at 2.2 Å", "on_the_relaxed_bare_face": "each element's outermost atom lies at a depth of 0.0 Å for Sb, 0.7 Å for In and 2.4 Å for Ga", "note": "The lattice lengths are the unstrained crystal's, and the bare levels the strained film's.", "hse06_gap_eV": 0.11, "r2scan_rvv10_gap_without_spin_orbit_coupling_eV": 0.06, "spin_orbit_coupling_included": true, "bare_ionisation_energy_eV": 4.47, "bare_electron_affinity_eV": 4.36}, "fit": "4 cells of InGaSb₂(100) on 4 of CaPdF₆(01-12), with [011] along [20-2-1], in 115.4 Å² and 240 atoms; the film is strained by +4.2% and −2.5% in the plane and −0.5% along its normal", "values": {"valence_offset_eV": 3.93, "conduction_offset_eV": -0.39, "work_of_separation_J_per_m2": 1.61, "shortest_distance_across_A": 1.95, "interface_dipole_eV": -2.06, "alignment": "straddling (type I), with the lower conduction edge in InGaSb₂ and the higher valence edge in InGaSb₂"}, "standard_errors": {}, "definitions": {"valence_offset_eV": "The film's valence edge less the substrate's.", "conduction_offset_eV": "The film's conduction edge less the substrate's.", "work_of_separation_J_per_m2": "The energy to part the interface into two relaxed slabs, with the film still strained.", "shortest_distance_across_A": "The shortest distance between an atom of the substrate and one of the film.", "interface_dipole_eV": "How far joining raises the film's levels against the substrate's, from where a common vacuum level puts them."}, "search": ["the learned potential PET-MAD, with D3's dispersion, relaxed 32 placings of 2 pairs of endings, and has a work of separation of 1.86 J/m² for this one", "CaPdF₆ ends, before relaxing and in one cell of its face, in F, F₂ at 1.0 Å, CaPd at 1.7 Å, F₂ at 2.3 Å", "InGaSb₂ ends, before relaxing and in one cell of its face, in InSb, GaSb at 2.2 Å", "InGaSb₂'s indices are on its ordered cell's axes, and its (100) is the (110) face of its parent zincblende"], "other_endings": ["in the same DFT with InGaSb₂ ending in GaSb, InSb at 2.2 Å, which ranks 0.12 J/m² behind: valence offset +3.70 eV, conduction offset −0.62 eV, dipole −2.16 eV and work of separation 1.49 J/m², with a bare ionisation energy of 4.61 eV for InGaSb₂ and Ga–F nearest across (its joined cell's furthest atom, of F, moved 2.78 Å; less sure, for a rearranged joined cell and the start of a reaction or of mixing)"], "bonding": "shortest distance across 1.95 Å (Sb–F, the film's atom first); contacts within 1.17 times their covalent radii and 0.7 Å of both atoms' shortest: Sb–F 2.6 per nm² at 1.95–2.00 Å, In–F 9.5 per nm² at 2.03–2.30 Å, In–Pd 0.9 per nm² at 2.90 Å", "structure": {"cell_A": [[5.058, 5.704, 0.0], [-10.116, 11.409, 0.0], [0.0, 0.0, 53.76]], "symbols": "F F F Ca Pd F F F F F F Ca Pd F F F F F F Ca Pd F F F F F F Ca Pd F F F F F F Ca Pd F F F F F F Ca Pd F F F F F F Ca Pd F F F F F F Ca Pd F F F F F F Ca Pd F F F F F F Ca Pd F F F F F F Ca Pd F F F F F F Ca Pd F F F F F F Ca Pd F F F F F F Ca Pd F F F F F F Ca Pd F F F F F F Ca Pd F F F F F F Ca Pd F F F F F F Ca Pd F F F F F F Ca Pd F F F F F F Ca Pd F F F Ga Sb In Sb Ga Sb In Sb Ga Sb In Sb Ga Sb In Sb Ga Sb In Sb Ga Sb In Sb Ga Sb In Sb Ga Sb In Sb Ga Sb In Sb Ga Sb In Sb Ga Sb In Sb Ga Sb In Sb Ga Sb In Sb Ga Sb In Sb Ga Sb In Sb Ga Sb In Sb Ga Sb In Sb Ga Sb In Sb Ga Sb In Sb Ga Sb In Sb", "substrate_atoms": 160, "positions_from_the_learned_potential_A": [[-1.62, 11.38, 7.04], [-4.02, 6.28, 8.06], [-3.2, 9.36, 8.03], [-4.96, 8.15, 8.8], [-2.48, 11.03, 8.67], [-1.78, 6.99, 9.32], [-0.94, 10.07, 9.28], [-3.33, 10.66, 10.39], [-4.17, 7.84, 10.83], [-1.53, 8.47, 11.83], [-0.69, 5.86, 11.88], [-2.53, 10.39, 12.5], [-5.06, 7.53, 12.5], [-4.37, 9.21, 13.11], [-3.51, 6.61, 13.16], [-0.86, 7.22, 14.18], [-1.67, 10.08, 14.58], [-4.07, 10.7, 15.6], [-3.22, 8.1, 15.65], [-5.06, 6.92, 16.26], [-2.53, 9.78, 16.26], [-1.84, 5.75, 16.87], [-0.99, 8.86, 16.92], [-3.38, 9.47, 17.95], [-4.2, 6.62, 18.34], [-1.54, 7.23, 19.36], [-0.69, 10.34, 19.41], [-2.46, 9.13, 19.88], [-5.09, 6.3, 20.02], [-4.32, 8.0, 20.74], [-3.57, 10.94, 20.75], [-0.97, 6.08, 21.7], [-2.08, 9.22, 22.11], [-3.66, 8.4, 24.21], [-3.17, 5.61, 23.48], [-0.19, 10.21, 23.04], [-2.17, 7.15, 24.12], [-1.25, 8.77, 24.97], [-0.75, 5.75, 24.42], [-0.54, 6.91, 26.81], [-6.68, 11.38, 7.04], [-4.02, 11.99, 8.06], [-8.26, 9.36, 8.03], [-4.96, 13.85, 8.8], [-7.54, 11.03, 8.67], [-1.78, 12.7, 9.32], [-6.0, 10.07, 9.28], [-8.38, 10.66, 10.39], [-4.17, 13.55, 10.83], [-6.59, 8.47, 11.83], [-0.69, 11.56, 11.88], [-7.59, 10.39, 12.5], [-5.06, 13.24, 12.5], [-4.37, 14.92, 13.11], [-3.51, 12.32, 13.16], [-5.91, 7.22, 14.18], [-6.73, 10.08, 14.58], [-9.13, 10.7, 15.6], [-3.22, 13.8, 15.65], [-5.06, 12.63, 16.26], [-7.59, 9.78, 16.26], [-1.84, 11.45, 16.87], [-6.04, 8.86, 16.92], [-3.38, 15.17, 17.95], [-4.2, 12.33, 18.34], [-1.54, 12.94, 19.36], [-5.75, 10.34, 19.41], [-7.6, 9.15, 19.95], [-5.07, 11.99, 20.03], [-4.38, 13.7, 20.75], [-8.77, 10.91, 20.95], [-1.11, 11.67, 21.57], [-6.58, 8.76, 22.09], [-3.81, 14.33, 23.98], [-3.59, 11.17, 23.97], [-4.41, 9.63, 22.55], [-1.97, 13.52, 23.79], [-5.85, 9.52, 25.43], [-5.43, 6.71, 23.83], [-2.29, 12.81, 25.59], [3.43, 5.68, 7.04], [-9.08, 11.99, 8.06], [1.86, 3.66, 8.03], [0.09, 2.44, 8.8], [2.58, 5.33, 8.67], [-6.84, 12.7, 9.32], [-6.0, 15.77, 9.28], [1.73, 4.96, 10.39], [0.89, 2.14, 10.83], [-6.59, 14.17, 11.83], [-5.75, 11.56, 11.88], [2.53, 4.68, 12.5], [-0.0, 1.83, 12.5], [0.69, 3.51, 13.11], [-8.57, 12.32, 13.16], [-5.91, 12.93, 14.18], [3.38, 4.38, 14.58], [0.99, 4.99, 15.6], [1.84, 2.39, 15.65], [0.0, 1.22, 16.26], [2.53, 4.07, 16.26], [-6.9, 11.45, 16.87], [-6.04, 14.56, 16.92], [1.67, 3.76, 17.95], [-9.26, 12.33, 18.34], [-6.6, 12.94, 19.36], [-5.75, 16.04, 19.41], [2.54, 3.43, 19.91], [-0.02, 0.61, 20.03], [0.72, 2.3, 20.63], [1.38, 5.19, 20.84], [-5.88, 11.51, 21.7], [-6.93, 14.47, 22.29], [0.63, 2.29, 23.25], [-8.49, 11.44, 24.65], [-5.25, 15.81, 23.02], [-7.7, 12.98, 23.53], [-6.41, 15.0, 24.96], [-5.96, 12.23, 24.07], [1.4, 2.36, 26.37], [-1.62, 5.68, 7.04], [1.04, 6.28, 8.06], [-3.2, 3.66, 8.03], [0.09, 8.15, 8.8], [-2.48, 5.33, 8.67], [3.28, 6.99, 9.32], [-0.94, 4.36, 9.28], [-3.33, 4.96, 10.39], [0.89, 7.84, 10.83], [-1.53, 2.76, 11.83], [4.37, 5.86, 11.88], [-2.53, 4.68, 12.5], [0.0, 7.53, 12.5], [0.69, 9.21, 13.11], [1.54, 6.61, 13.16], [-0.86, 1.52, 14.18], [-1.67, 4.38, 14.58], [-4.07, 4.99, 15.6], [1.84, 8.1, 15.65], [0.0, 6.92, 16.26], [-2.53, 4.07, 16.26], [3.22, 5.75, 16.87], [-0.99, 3.15, 16.92], [1.67, 9.47, 17.95], [0.86, 6.62, 18.34], [3.51, 7.23, 19.36], [-0.69, 4.64, 19.41], [-2.55, 3.45, 19.97], [-0.02, 6.32, 20.03], [0.65, 8.02, 20.71], [-3.7, 5.24, 20.88], [4.08, 5.95, 21.67], [-1.73, 3.24, 22.0], [1.11, 8.55, 23.8], [1.73, 5.85, 23.46], [0.01, 4.33, 22.75], [2.65, 7.44, 24.06], [-1.29, 3.27, 24.83], [4.2, 6.21, 24.42], [1.97, 5.22, 26.44], [1.98, 2.66, 45.87], [-8.65, 11.6, 46.72], [5.0, 5.69, 44.32], [-6.18, 14.51, 44.16], [2.4, 2.78, 42.0], [-8.54, 11.67, 42.0], [4.92, 5.68, 39.79], [-6.23, 14.5, 39.79], [2.4, 2.78, 37.58], [-8.54, 11.67, 37.58], [4.92, 5.68, 35.37], [-6.23, 14.5, 35.37], [2.4, 2.78, 33.16], [-8.54, 11.67, 33.16], [4.88, 5.64, 30.93], [-6.33, 14.46, 30.85], [2.33, 2.77, 28.18], [-8.38, 11.65, 28.83], [0.37, 0.49, 26.32], [-5.54, 14.75, 26.75], [0.72, 6.94, 45.87], [0.2, 4.47, 46.72], [-1.33, 4.27, 44.32], [2.67, 7.38, 44.16], [1.14, 7.06, 42.0], [0.31, 4.54, 42.0], [-1.41, 4.25, 39.79], [2.62, 7.37, 39.79], [1.14, 7.06, 37.58], [0.31, 4.54, 37.58], [-1.41, 4.25, 35.37], [2.62, 7.37, 35.37], [1.14, 7.06, 33.16], [0.31, 4.54, 33.16], [-1.4, 4.18, 30.92], [2.55, 7.33, 30.89], [0.75, 7.06, 28.75], [0.24, 4.44, 28.67], [-1.37, 4.94, 26.34], [2.6, 7.07, 26.69], [-0.54, 11.21, 45.87], [-1.06, 8.75, 46.72], [-2.59, 8.55, 44.32], [-3.65, 5.95, 44.16], [-0.13, 11.34, 42.0], [-0.95, 8.82, 42.0], [-2.67, 8.53, 39.79], [-3.7, 5.95, 39.79], [-0.13, 11.34, 37.58], [-0.95, 8.82, 37.58], [-2.67, 8.53, 35.37], [-3.7, 5.95, 35.37], [-0.13, 11.34, 33.16], [-0.95, 8.82, 33.16], [-2.74, 8.57, 31.03], [-3.66, 5.95, 31.03], [-5.18, 5.87, 28.85], [-1.0, 9.08, 28.94], [-2.53, 8.25, 26.62], [-4.07, 5.79, 26.42], [-6.87, 9.79, 45.87], [-2.32, 13.03, 46.72], [-3.86, 12.82, 44.32], [-4.92, 10.23, 44.16], [-6.45, 9.91, 42.0], [-2.21, 13.1, 42.0], [-3.93, 12.81, 39.79], [-4.97, 10.22, 39.79], [-6.45, 9.91, 37.58], [-2.21, 13.1, 37.58], [-3.93, 12.81, 35.37], [-4.97, 10.22, 35.37], [-6.45, 9.91, 33.16], [-2.21, 13.1, 33.16], [-3.95, 12.92, 30.92], [-4.94, 10.29, 31.04], [-6.46, 9.79, 28.91], [-2.4, 13.06, 28.59], [-4.37, 12.49, 25.38], [-4.75, 10.16, 26.92]], "relaxed_positions_A": [[-1.62, 11.38, 7.04], [-4.02, 6.28, 8.06], [-3.2, 9.36, 8.03], [-4.96, 8.15, 8.8], [-2.48, 11.03, 8.67], [-1.78, 6.99, 9.32], [-0.94, 10.07, 9.28], [-3.33, 10.66, 10.39], [-4.17, 7.84, 10.83], [-1.53, 8.47, 11.83], [-0.69, 5.86, 11.88], [-2.53, 10.39, 12.5], [-5.06, 7.53, 12.5], [-4.37, 9.21, 13.11], [-3.51, 6.61, 13.16], [-0.86, 7.22, 14.18], [-1.67, 10.08, 14.58], [-4.07, 10.7, 15.6], [-3.22, 8.1, 15.65], [-5.06, 6.92, 16.26], [-2.53, 9.78, 16.26], [-1.84, 5.75, 16.87], [-0.99, 8.86, 16.92], [-3.38, 9.47, 17.95], [-4.2, 6.62, 18.34], [-1.54, 7.23, 19.36], [-0.69, 10.34, 19.41], [-2.43, 9.13, 19.95], [-5.05, 6.33, 20.03], [-4.3, 8.05, 20.71], [-3.55, 10.98, 20.75], [-0.94, 6.11, 21.72], [-2.11, 9.3, 22.14], [-3.84, 8.27, 23.95], [-3.22, 5.5, 23.4], [-0.28, 10.17, 23.22], [-2.31, 7.08, 24.06], [-1.45, 8.74, 24.88], [-0.8, 5.79, 24.47], [-0.6, 6.89, 26.73], [-6.68, 11.38, 7.04], [-4.02, 11.99, 8.06], [-8.26, 9.36, 8.03], [-4.96, 13.85, 8.8], [-7.54, 11.03, 8.67], [-1.78, 12.7, 9.32], [-6.0, 10.07, 9.28], [-8.38, 10.66, 10.39], [-4.17, 13.55, 10.83], [-6.59, 8.47, 11.83], [-0.69, 11.56, 11.88], [-7.59, 10.39, 12.5], [-5.06, 13.24, 12.5], [-4.37, 14.92, 13.11], [-3.51, 12.32, 13.16], [-5.91, 7.22, 14.18], [-6.73, 10.08, 14.58], [-9.13, 10.7, 15.6], [-3.22, 13.8, 15.65], [-5.06, 12.63, 16.26], [-7.59, 9.78, 16.26], [-1.84, 11.45, 16.87], [-6.04, 8.86, 16.92], [-3.38, 15.17, 17.95], [-4.2, 12.33, 18.34], [-1.54, 12.94, 19.36], [-5.75, 10.34, 19.41], [-7.55, 9.14, 20.05], [-5.05, 12.01, 20.03], [-4.34, 13.7, 20.74], [-8.75, 10.81, 21.08], [-0.9, 11.73, 21.67], [-6.54, 8.76, 22.12], [-3.83, 14.31, 23.94], [-3.58, 11.24, 24.08], [-4.48, 9.85, 22.61], [-1.95, 13.48, 23.86], [-5.84, 9.61, 25.37], [-5.56, 6.48, 24.13], [-2.35, 12.95, 25.72], [3.43, 5.68, 7.04], [-9.08, 11.99, 8.06], [1.86, 3.66, 8.03], [0.09, 2.44, 8.8], [2.58, 5.33, 8.67], [-6.84, 12.7, 9.32], [-6.0, 15.77, 9.28], [1.73, 4.96, 10.39], [0.89, 2.14, 10.83], [-6.59, 14.17, 11.83], [-5.75, 11.56, 11.88], [2.53, 4.68, 12.5], [0.0, 1.83, 12.5], [0.69, 3.51, 13.11], [-8.57, 12.32, 13.16], [-5.91, 12.93, 14.18], [3.38, 4.38, 14.58], [0.99, 4.99, 15.6], [1.84, 2.39, 15.65], [0.0, 1.22, 16.26], [2.53, 4.07, 16.26], [-6.9, 11.45, 16.87], [-6.04, 14.56, 16.92], [1.67, 3.76, 17.95], [-9.26, 12.33, 18.34], [-6.6, 12.94, 19.36], [-5.75, 16.04, 19.41], [2.57, 3.43, 19.99], [0.01, 0.59, 20.05], [0.75, 2.28, 20.62], [1.39, 5.17, 20.88], [-5.9, 11.56, 21.67], [-6.84, 14.46, 22.26], [0.75, 2.36, 23.18], [-8.52, 11.44, 24.53], [-5.16, 15.88, 23.02], [-7.65, 13.0, 23.5], [-6.52, 15.06, 24.84], [-5.93, 12.22, 24.03], [1.2, 2.42, 26.14], [-1.62, 5.68, 7.04], [1.04, 6.28, 8.06], [-3.2, 3.66, 8.03], [0.09, 8.15, 8.8], [-2.48, 5.33, 8.67], [3.28, 6.99, 9.32], [-0.94, 4.36, 9.28], [-3.33, 4.96, 10.39], [0.89, 7.84, 10.83], [-1.53, 2.76, 11.83], [4.37, 5.86, 11.88], [-2.53, 4.68, 12.5], [0.0, 7.53, 12.5], [0.69, 9.21, 13.11], [1.54, 6.61, 13.16], [-0.86, 1.52, 14.18], [-1.67, 4.38, 14.58], [-4.07, 4.99, 15.6], [1.84, 8.1, 15.65], [0.0, 6.92, 16.26], [-2.53, 4.07, 16.26], [3.22, 5.75, 16.87], [-0.99, 3.15, 16.92], [1.67, 9.47, 17.95], [0.86, 6.62, 18.34], [3.51, 7.23, 19.36], [-0.69, 4.64, 19.41], [-2.51, 3.42, 20.04], [-0.01, 6.31, 20.05], [0.67, 8.0, 20.71], [-3.57, 5.32, 20.73], [4.06, 5.99, 21.69], [-1.7, 3.23, 22.05], [1.09, 8.53, 23.91], [1.73, 5.9, 23.49], [-0.0, 4.39, 22.87], [2.67, 7.47, 24.12], [-1.3, 3.33, 24.79], [4.23, 6.26, 24.37], [1.92, 5.29, 26.28], [2.05, 2.68, 45.91], [-8.58, 11.62, 46.76], [5.06, 5.71, 44.36], [-6.11, 14.53, 44.2], [2.47, 2.8, 42.04], [-8.47, 11.69, 42.04], [4.98, 5.7, 39.83], [-6.17, 14.52, 39.83], [2.47, 2.8, 37.62], [-8.47, 11.69, 37.62], [4.98, 5.7, 35.41], [-6.17, 14.52, 35.41], [2.47, 2.8, 33.2], [-8.47, 11.69, 33.2], [5.04, 5.72, 30.91], [-6.16, 14.54, 30.97], [2.56, 2.84, 28.66], [-8.28, 11.69, 28.76], [0.42, 0.55, 26.3], [-5.76, 14.84, 26.67], [0.79, 6.96, 45.91], [0.27, 4.49, 46.76], [-1.26, 4.29, 44.36], [2.74, 7.4, 44.2], [1.2, 7.08, 42.04], [0.38, 4.56, 42.04], [-1.34, 4.27, 39.83], [2.68, 7.39, 39.83], [1.2, 7.08, 37.62], [0.38, 4.56, 37.62], [-1.34, 4.27, 35.41], [2.68, 7.39, 35.41], [1.2, 7.08, 33.2], [0.38, 4.56, 33.2], [-1.34, 4.24, 30.97], [2.68, 7.35, 30.95], [0.88, 7.08, 28.9], [0.37, 4.44, 28.7], [-1.31, 4.87, 26.43], [2.6, 7.05, 26.79], [-0.48, 11.23, 45.91], [-0.99, 8.77, 46.76], [-2.52, 8.56, 44.36], [-3.58, 5.97, 44.2], [-0.06, 11.36, 42.04], [-0.88, 8.84, 42.04], [-2.6, 8.55, 39.83], [-3.64, 5.96, 39.83], [-0.06, 11.36, 37.62], [-0.88, 8.84, 37.62], [-2.6, 8.55, 35.41], [-3.64, 5.96, 35.41], [-0.06, 11.36, 33.2], [-0.88, 8.84, 33.2], [-2.69, 8.57, 31.09], [-3.62, 5.96, 31.03], [-5.18, 5.84, 28.89], [-0.96, 9.0, 28.94], [-2.51, 8.15, 26.75], [-4.04, 5.7, 26.48], [-6.8, 9.81, 45.91], [-2.26, 13.05, 46.76], [-3.79, 12.84, 44.36], [-4.85, 10.25, 44.2], [-6.38, 9.93, 42.04], [-2.15, 13.12, 42.04], [-3.87, 12.83, 39.83], [-4.9, 10.24, 39.83], [-6.38, 9.93, 37.62], [-2.15, 13.12, 37.62], [-3.87, 12.83, 35.41], [-4.9, 10.24, 35.41], [-6.38, 9.93, 33.2], [-2.15, 13.12, 33.2], [-3.85, 12.88, 30.96], [-4.92, 10.28, 31.05], [-6.39, 9.76, 28.88], [-2.33, 13.03, 28.6], [-4.43, 12.6, 25.47], [-4.68, 10.14, 26.86]], "largest_force_eV_per_A": 0.066}, "notes_on_the_results": {"warnings": ["r²SCAN inverts InGaSb₂'s bands, at least with spin–orbit coupling, so its shifts are those of its p and s levels at Γ, which were told apart once beforehand. Its edges are less sure for that.", "The joined cell has next to no gap in r²SCAN, so the offsets depend on how the states there are filled.", "The joined cell has rearranged, moving an atom of F in CaPdF₆ by 3.3 Å and an atom of In in InGaSb₂ by 1.3 Å, and another search could end elsewhere.", "The crystals have begun to react or mix, and the values include that. These atoms have lost at least half of their shortest bonds to their own crystal, and are bonded to the other: 3 F of CaPdF₆ (from Pd to In) and 3 F of CaPdF₆ (from Pd to Sb)."]}, "run_times": ["structure search with the learned potential PET-MAD and D3 (240 atoms): 885 s on 16 vCPUs (AMD EPYC).", "r²SCAN+rVV10 potentials and edges of a bulk crystal in our DFT code, 2 runs (4 to 8 atoms): 4 to 11 s each on 16 vCPUs (AMD EPYC, Intel Xeon).", "HSE06 band edges of a bulk crystal in our DFT code, 2 runs (4 to 8 atoms): 6 to 24 s each on 16 vCPUs (AMD EPYC).", "r²SCAN+rVV10 relaxation of a slab in our DFT code, 6 runs (80 to 240 atoms): 163 to 3,892 s each on 16 vCPUs (Intel Xeon).", "r²SCAN+rVV10 single point of a slab in our DFT code, 2 runs (240 atoms): 307 to 519 s each on 60 vCPUs (Intel Xeon).", "r²SCAN+rVV10 single point of a slab in our DFT code, 3 runs (80 to 160 atoms): 96 to 284 s each on 16 vCPUs (AMD EPYC, Intel Xeon)."]}